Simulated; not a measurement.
{"material": "P6₃/mmc Ti₂AlN(0001) on Pnma Sb₂S₃(101)", "family": "metals on semiconductors and insulators", "design": {"substrate": "Sb2S3", "film": "Ti2AlN", "fit": 1}, "method": "One abrupt interface between two stoichiometric slabs in vacuum, at 0 K, with the film strained to the substrate. Indices are on the axes of each space group's standard setting. Each crystal was relaxed beforehand in r²SCAN+rVV10 in VASP. The learned potential PET-MAD ranked its faces and endings, and with D3 chose the arrangement, and but for magnetic metals and some other magnets set the film's thinning and inner displacements and each slab's far face, which DFT holds as they are. r²SCAN+rVV10 in our DFT code (PAW, 480 eV, dipole correction) relaxed up to 6 Å on each side of the interface, and the same atoms of each slab alone, for up to three pairs of endings. The values are those of the pair with the highest work of separation less the cost of its two cuts, which is the potential's less what the bare slabs gain in DFT. Band edges are those of the unstrained bulk crystals in HSE06, plus any spin–orbit shift from r²SCAN in VASP, lined up by the atoms' potentials in each slab's middle, and followed to the interface along any field there.", "check_against_measurements": {"summary": "The barriers were compared with published measurements on 249 pairs, whatever face was measured and with a pair's two barriers related by its measured gap, and were 0.45 eV off for electrons and 0.53 for holes (root mean square), with the largest misses on wide gaps. Their differences between two substrates under one metal beat predicting none, though for electrons only narrowly without the gaps of over 5 eV, but those between two metals on one substrate didn't: they were 0.44 eV off against 0.38, though 70% of those measured at 0.2 eV or more had the right sign. The works were compared with those of 62 pairs, mostly from liquid drops on ceramics or glass and then raised by 28% (the median by which the solid metals' calculated surface energies exceed their liquids' measured surface tensions), and were 0.76 J/m² too high on average, most of all on nitrides, SiC and diamond, and their differences were worse than predicting none (1.04 against 0.54 J/m²). The dipole is unchecked. Where two metals' barriers were calculated to differ by 0.65 eV or more, the measured difference was typically a third of that, so a ranking of metals is the calculation's, and may not hold in real contacts. The 25 electron barriers that were calculated at 0.6 eV or less, with 1.5 eV or more for holes, were 0.5 eV too low on average. About a fifth of the library was added after this comparison: most of its magnets, ordered alloys and semimetals, every crystal of over 24 atoms, and those with Pr, Nd or a noble gas. Eleven electron barriers with those metals, seven of them Cr's, were then 0.77 eV off, or 0.43 without Cr on BN, which was 2.2 eV too low. Three more were stopped unfinished.", "properties": {"electron barrier": {"bar": "missed, with an error in a change of substrate of 0.63 eV, against a bar of 0.40 and 1.31 for predicting no change", "least_change_taken_as_resolved": "0.65 eV"}, "hole barrier": {"bar": "missed, with an error in a change of substrate of 0.80 eV, against a bar of 0.40 and 1.71 for predicting no change", "least_change_taken_as_resolved": "0.8 eV"}}, "failed": {"a barrier's change between two metals on one substrate": "an error of 0.44 eV, against a bar of 0.40 and 0.38 for predicting no change", "work of separation": "an error in a change of 1.04 J/m², against a bar of 0.45 and 0.54 for predicting no change"}}, "known_limit": "Against measurements of liquid metals on crystals with a gap, this method's works of separation did worse than predicting no change. They are those of ideal, clean faces, and can be many times the measured ones, above all on diamond, SiC and nitrides.", "warnings": ["Nothing tests how far the two crystals would react in time, or whether this interface could be grown. Other faces, endings or oxygen contents can give very different values."], "caution": "Some of these results are doubtful; see the notes after them.", "substrate": {"formula": "Sb2S3", "space_group": "Pnma", "lattice_lengths_A": [11.443, 3.839, 11.22], "face": "(101)", "cells_in_the_ending": 1, "outer_planes_before_relaxing": "S, S at 1.3 Å, Sb at 1.7 Å, SbS at 2.1 Å", "on_the_relaxed_bare_face": "each element's outermost atom lies at a depth of 0.0 Å for S and 1.6 Å for Sb", "hse06_gap_eV": 1.78, "r2scan_rvv10_gap_without_spin_orbit_coupling_eV": 1.47, "spin_orbit_coupling_included": true, "bare_ionisation_energy_eV": 6.26, "bare_electron_affinity_eV": 4.47}, "film": {"formula": "Ti2AlN", "space_group": "P6_3/mmc", "lattice_lengths_A": [2.975, 2.975, 13.605], "face": "(0001)", "cells_in_the_ending": 1, "outer_planes_before_relaxing": "Ti, N at 1.2 Å, Ti at 2.3 Å", "on_the_relaxed_bare_face": "each element's outermost atom lies at a depth of 0.0 Å for Ti, 1.2 Å for N and 4.6 Å for Al", "note": "The lattice lengths are the unstrained crystal's, and the bare levels the strained film's.", "bare_work_function_eV": 4.92}, "fit": "17 cells of Ti₂AlN(0001) on 2 of Sb₂S₃(101), with [5-4-10] along [010], in 123.0 Å² and 256 atoms; the film is strained by −1.1% and −4.5% in the plane and +1.7% along its normal", "values": {"electron_barrier_eV": 1.08, "hole_barrier_eV": 0.7, "work_of_separation_J_per_m2": 3.51, "shortest_distance_across_A": 2.29, "interface_dipole_eV": -0.63}, "standard_errors": {}, "definitions": {"electron_barrier_eV": "The substrate's conduction edge less the Fermi level.", "hole_barrier_eV": "The Fermi level less the substrate's valence edge.", "work_of_separation_J_per_m2": "The energy to part the interface into two relaxed slabs, with the film still strained.", "shortest_distance_across_A": "The shortest distance between an atom of the substrate and one of the film.", "interface_dipole_eV": "How far joining raises the film's levels against the substrate's, from where a common vacuum level puts them."}, "search": ["the learned potential PET-MAD, with D3's dispersion, relaxed 32 placings of 2 pairs of endings, and has a work of separation of 3.94 J/m² for this one", "Sb₂S₃ ends, before relaxing and in one cell of its face, in S, S at 1.3 Å, Sb at 1.7 Å, SbS at 2.1 Å", "Ti₂AlN ends, before relaxing and in one cell of its face, in Ti, N at 1.2 Å, Ti at 2.3 Å"], "other_endings": [], "bonding": "shortest distance across 2.29 Å (Ti–S, the film's atom first); contacts within 1.17 times their covalent radii and 0.7 Å of both atoms' shortest: Ti–S 14.6 per nm² at 2.29–2.60 Å, Ti–Sb 8.9 per nm² at 2.65–3.09 Å", "structure": {"cell_A": [[7.678, 0.0, 0.0], [0.0, 16.026, 0.0], [0.0, 0.0, 51.2]], "symbols": "S S Sb S Sb Sb S Sb S S S S Sb S Sb Sb S Sb S S S S Sb S Sb Sb S Sb S S S S Sb S Sb Sb S Sb S S S S Sb S Sb Sb S Sb S S S S Sb S Sb Sb S Sb S S S S Sb S Sb Sb S Sb S S S S Sb S Sb Sb S Sb S S S S Sb S Sb Sb S Sb S S S S Sb S Sb Sb S Sb S S S S Sb S Sb Sb S Sb S S S S Sb S Sb Sb S Sb S S Al Ti N Ti Al Ti N Ti Al Ti N Ti Al Ti N Ti Al Ti N Ti Al Ti N Ti Al Ti N Ti Al Ti N Ti Al Ti N Ti Al Ti N Ti Al Ti N Ti Al Ti N Ti Al Ti N Ti Al Ti N Ti Al Ti N Ti Al Ti N Ti Al Ti N Ti Al Ti N Ti Al Ti N Ti Al Ti N Ti Al Ti N Ti Al Ti N Ti Al Ti N Ti Al Ti N Ti Al Ti N Ti Al Ti N Ti Al Ti N Ti Al Ti N Ti Al Ti N Ti Al Ti N Ti Al Ti N Ti Al Ti N Ti Al Ti N Ti Al Ti N Ti", "substrate_atoms": 120, "positions_from_the_learned_potential_A": [[2.88, 14.32, 6.71], [0.96, 11.51, 8.03], [0.96, 14.0, 8.28], [0.95, 8.05, 8.42], [2.87, 6.46, 8.78], [2.89, 10.73, 9.72], [0.96, 4.13, 9.79], [2.88, 2.11, 10.28], [2.88, 12.97, 10.68], [0.96, 0.45, 11.06], [2.87, 6.79, 11.24], [0.96, 10.22, 11.8], [0.95, 5.09, 12.06], [2.88, 3.07, 12.53], [0.96, 12.54, 12.64], [0.96, 0.81, 13.57], [2.88, 15.17, 13.71], [2.88, 9.3, 14.03], [2.88, 11.8, 14.36], [2.88, 6.21, 14.68], [0.96, 9.19, 15.7], [0.96, 3.59, 16.03], [0.96, 6.1, 16.35], [0.96, 0.22, 16.67], [2.88, 14.58, 16.81], [2.88, 2.83, 17.74], [0.96, 12.33, 17.82], [2.88, 10.3, 18.29], [2.88, 5.14, 18.62], [0.96, 8.61, 19.09], [2.88, 14.96, 19.31], [0.96, 2.4, 19.78], [0.96, 13.26, 20.11], [2.88, 11.23, 20.58], [0.96, 4.71, 20.66], [0.96, 8.98, 21.58], [2.88, 7.32, 21.72], [2.88, 1.44, 22.04], [2.88, 3.95, 22.37], [2.88, 14.38, 22.7], [0.96, 1.33, 23.71], [0.96, 11.76, 24.04], [0.96, 14.27, 24.37], [0.96, 8.39, 24.69], [2.88, 6.73, 24.82], [2.37, 10.61, 25.68], [1.0, 4.76, 25.49], [2.84, 2.05, 26.51], [2.87, 13.29, 26.72], [0.95, 0.62, 27.35], [2.9, 7.26, 27.27], [0.92, 10.54, 27.76], [1.0, 5.42, 27.83], [2.86, 3.62, 28.4], [0.93, 12.86, 28.36], [1.75, 1.77, 30.78], [3.58, 14.75, 31.28], [2.46, 6.25, 30.76], [3.92, 10.77, 31.2], [7.31, 5.29, 31.28], [6.72, 14.32, 6.71], [4.8, 11.51, 8.03], [4.8, 14.0, 8.28], [4.79, 8.05, 8.42], [6.71, 6.46, 8.78], [6.73, 10.73, 9.72], [4.8, 4.13, 9.79], [6.72, 2.11, 10.28], [6.72, 12.97, 10.68], [4.8, 0.45, 11.06], [6.71, 6.79, 11.24], [4.8, 10.22, 11.8], [4.79, 5.09, 12.06], [6.72, 3.07, 12.53], [4.79, 12.54, 12.64], [4.8, 0.81, 13.57], [6.72, 15.17, 13.71], [6.72, 9.3, 14.03], [6.72, 11.8, 14.36], [6.72, 6.21, 14.68], [4.8, 9.19, 15.7], [4.8, 3.59, 16.03], [4.8, 6.1, 16.35], [4.8, 0.22, 16.67], [6.72, 14.58, 16.81], [6.72, 2.83, 17.74], [4.8, 12.33, 17.82], [6.72, 10.3, 18.29], [6.72, 5.14, 18.62], [4.8, 8.61, 19.09], [6.72, 14.96, 19.31], [4.8, 2.4, 19.78], [4.8, 13.26, 20.11], [6.72, 11.23, 20.58], [4.8, 4.71, 20.66], [4.8, 8.98, 21.58], [6.72, 7.32, 21.72], [6.72, 1.44, 22.04], [6.72, 3.95, 22.37], [6.72, 14.38, 22.7], [4.8, 1.33, 23.71], [4.8, 11.76, 24.04], [4.8, 14.27, 24.37], [4.8, 8.39, 24.69], [6.72, 6.73, 24.82], [6.17, 10.44, 25.65], [4.86, 4.77, 25.63], [6.67, 2.05, 26.56], [6.64, 13.44, 26.86], [4.74, 0.67, 27.44], [6.72, 7.3, 27.26], [4.79, 10.41, 27.78], [4.86, 5.56, 27.94], [6.78, 3.55, 28.48], [4.76, 12.74, 28.36], [4.81, 2.32, 30.82], [7.04, 14.51, 31.23], [0.49, 8.63, 30.75], [0.37, 11.37, 31.23], [4.9, 7.52, 31.22], [4.57, 4.62, 44.49], [3.5, 3.35, 42.24], [2.89, 4.91, 41.05], [4.54, 4.59, 39.86], [3.48, 3.33, 37.63], [4.54, 4.59, 35.39], [2.89, 4.91, 34.26], [3.47, 3.34, 33.0], [6.83, 2.73, 44.49], [5.76, 1.46, 42.24], [5.15, 3.03, 41.05], [6.8, 2.71, 39.86], [5.74, 1.44, 37.63], [6.8, 2.71, 35.43], [5.13, 3.0, 34.26], [5.78, 1.47, 33.13], [1.86, 3.67, 44.49], [0.79, 2.41, 42.24], [0.18, 3.97, 41.05], [1.83, 3.65, 39.86], [0.77, 2.38, 37.63], [1.84, 3.65, 35.42], [0.16, 3.98, 34.25], [0.78, 2.41, 33.14], [6.38, 15.93, 44.49], [5.31, 14.66, 42.24], [4.7, 0.2, 41.05], [6.35, 15.91, 39.86], [5.28, 14.64, 37.63], [6.35, 15.9, 35.4], [4.7, 0.19, 34.2], [5.33, 14.65, 32.98], [1.41, 0.85, 44.49], [0.34, 15.6, 42.24], [7.41, 1.14, 41.05], [1.38, 0.82, 39.86], [0.32, 15.58, 37.63], [1.4, 0.8, 35.4], [7.43, 1.13, 34.27], [0.34, 15.62, 33.0], [4.12, 1.79, 44.49], [3.05, 0.52, 42.24], [2.44, 2.09, 41.05], [4.09, 1.77, 39.86], [3.03, 0.5, 37.63], [4.08, 1.75, 35.4], [2.44, 2.08, 34.23], [3.09, 0.51, 32.95], [5.93, 13.1, 44.49], [4.85, 11.83, 42.24], [4.25, 13.4, 41.05], [5.9, 13.08, 39.86], [4.83, 11.81, 37.63], [5.89, 13.08, 35.38], [4.23, 13.4, 34.2], [4.83, 11.83, 33.05], [0.96, 14.04, 44.49], [7.56, 12.78, 42.24], [6.95, 14.34, 41.05], [0.93, 14.02, 39.86], [7.54, 12.75, 37.63], [0.94, 14.02, 35.38], [6.97, 14.37, 34.24], [7.54, 12.81, 33.02], [3.67, 14.99, 44.49], [2.6, 13.72, 42.24], [1.99, 15.28, 41.05], [3.64, 14.96, 39.86], [2.57, 13.7, 37.63], [3.64, 14.96, 35.38], [2.01, 15.28, 34.17], [2.6, 13.71, 33.08], [5.48, 10.27, 44.49], [4.4, 9.01, 42.24], [3.79, 10.57, 41.05], [5.44, 10.25, 39.86], [4.38, 8.98, 37.63], [5.44, 10.24, 35.37], [3.79, 10.59, 34.21], [4.4, 9.04, 32.98], [0.51, 11.22, 44.49], [7.11, 9.95, 42.24], [6.5, 11.51, 41.05], [0.48, 11.19, 39.86], [7.09, 9.93, 37.63], [0.48, 11.19, 35.37], [6.5, 11.52, 34.19], [7.12, 9.95, 33.04], [3.22, 12.16, 44.49], [2.14, 10.89, 42.24], [1.54, 12.46, 41.05], [3.19, 12.14, 39.86], [2.12, 10.87, 37.63], [3.17, 12.13, 35.38], [1.52, 12.43, 34.18], [2.14, 10.84, 32.88], [5.02, 7.45, 44.49], [3.95, 6.18, 42.24], [3.34, 7.74, 41.05], [4.99, 7.42, 39.86], [3.93, 6.16, 37.63], [5.0, 7.43, 35.37], [3.36, 7.74, 34.2], [3.94, 6.17, 33.07], [0.06, 8.39, 44.49], [6.66, 7.12, 42.24], [6.05, 8.68, 41.05], [0.02, 8.36, 39.86], [6.64, 7.1, 37.63], [0.01, 8.35, 35.36], [6.04, 8.67, 34.16], [6.63, 7.1, 32.9], [2.77, 9.33, 44.49], [1.69, 8.06, 42.24], [1.08, 9.63, 41.05], [2.73, 9.31, 39.86], [1.67, 8.04, 37.63], [2.73, 9.31, 35.37], [1.07, 9.63, 34.18], [1.7, 8.02, 33.06], [7.28, 5.56, 44.49], [6.21, 4.29, 42.24], [5.6, 5.86, 41.05], [7.25, 5.54, 39.86], [6.19, 4.27, 37.63], [7.24, 5.55, 35.38], [5.61, 5.85, 34.19], [6.18, 4.24, 33.02], [2.31, 6.5, 44.49], [1.24, 5.23, 42.24], [0.63, 6.8, 41.05], [2.28, 6.48, 39.86], [1.22, 5.21, 37.63], [2.28, 6.49, 35.41], [0.62, 6.78, 34.17], [1.24, 5.19, 33.07]], "relaxed_positions_A": [[2.88, 14.32, 6.71], [0.96, 11.51, 8.03], [0.96, 14.0, 8.28], [0.95, 8.05, 8.42], [2.87, 6.46, 8.78], [2.89, 10.73, 9.72], [0.96, 4.13, 9.79], [2.88, 2.11, 10.28], [2.88, 12.97, 10.68], [0.96, 0.45, 11.06], [2.87, 6.79, 11.24], [0.96, 10.22, 11.8], [0.95, 5.09, 12.06], [2.88, 3.07, 12.53], [0.96, 12.54, 12.64], [0.96, 0.81, 13.57], [2.88, 15.17, 13.71], [2.88, 9.3, 14.03], [2.88, 11.8, 14.36], [2.88, 6.21, 14.68], [0.96, 9.19, 15.7], [0.96, 3.59, 16.03], [0.96, 6.1, 16.35], [0.96, 0.22, 16.67], [2.88, 14.58, 16.81], [2.88, 2.83, 17.74], [0.96, 12.33, 17.82], [2.88, 10.3, 18.29], [2.88, 5.14, 18.62], [0.96, 8.61, 19.09], [2.88, 14.96, 19.31], [0.96, 2.4, 19.78], [0.96, 13.26, 20.11], [2.88, 11.23, 20.58], [0.96, 4.71, 20.66], [0.96, 8.98, 21.58], [2.88, 7.32, 21.72], [2.88, 1.44, 22.04], [2.88, 3.95, 22.37], [2.88, 14.38, 22.7], [0.96, 1.33, 23.71], [0.96, 11.76, 24.04], [0.96, 14.27, 24.37], [0.96, 8.39, 24.69], [2.88, 6.73, 24.82], [2.41, 10.56, 25.65], [1.0, 4.76, 25.52], [2.85, 1.85, 26.37], [2.86, 13.25, 26.74], [0.92, 0.47, 27.27], [2.92, 7.2, 27.29], [0.96, 10.43, 27.77], [1.03, 5.36, 27.88], [2.86, 3.43, 28.22], [0.94, 12.76, 28.34], [1.49, 1.44, 30.8], [3.59, 14.7, 31.3], [3.02, 5.0, 30.87], [3.91, 10.78, 31.26], [7.26, 5.34, 31.3], [6.72, 14.32, 6.71], [4.8, 11.51, 8.03], [4.8, 14.0, 8.28], [4.79, 8.05, 8.42], [6.71, 6.46, 8.78], [6.73, 10.73, 9.72], [4.8, 4.13, 9.79], [6.72, 2.11, 10.28], [6.72, 12.97, 10.68], [4.8, 0.45, 11.06], [6.71, 6.79, 11.24], [4.8, 10.22, 11.8], [4.79, 5.09, 12.06], [6.72, 3.07, 12.53], [4.79, 12.54, 12.64], [4.8, 0.81, 13.57], [6.72, 15.17, 13.71], [6.72, 9.3, 14.03], [6.72, 11.8, 14.36], [6.72, 6.21, 14.68], [4.8, 9.19, 15.7], [4.8, 3.59, 16.03], [4.8, 6.1, 16.35], [4.8, 0.22, 16.67], [6.72, 14.58, 16.81], [6.72, 2.83, 17.74], [4.8, 12.33, 17.82], [6.72, 10.3, 18.29], [6.72, 5.14, 18.62], [4.8, 8.61, 19.09], [6.72, 14.96, 19.31], [4.8, 2.4, 19.78], [4.8, 13.26, 20.11], [6.72, 11.23, 20.58], [4.8, 4.71, 20.66], [4.8, 8.98, 21.58], [6.72, 7.32, 21.72], [6.72, 1.44, 22.04], [6.72, 3.95, 22.37], [6.72, 14.38, 22.7], [4.8, 1.33, 23.71], [4.8, 11.76, 24.04], [4.8, 14.27, 24.37], [4.8, 8.39, 24.69], [6.72, 6.73, 24.82], [6.23, 10.53, 25.66], [4.89, 4.74, 25.55], [6.69, 1.99, 26.51], [6.64, 13.25, 26.77], [4.78, 0.52, 27.33], [6.74, 7.23, 27.29], [4.8, 10.35, 27.77], [4.89, 5.45, 27.88], [6.77, 3.44, 28.46], [4.76, 12.66, 28.37], [4.54, 2.11, 30.83], [7.02, 14.5, 31.28], [0.53, 8.54, 30.84], [0.37, 11.36, 31.26], [4.75, 7.51, 31.33], [4.51, 4.64, 44.59], [3.44, 3.38, 42.34], [2.83, 4.94, 41.15], [4.48, 4.62, 39.96], [3.41, 3.35, 37.73], [4.49, 4.63, 35.48], [2.83, 4.94, 34.31], [3.42, 3.39, 33.08], [6.77, 2.76, 44.59], [5.69, 1.49, 42.34], [5.08, 3.05, 41.15], [6.73, 2.73, 39.96], [5.67, 1.47, 37.73], [6.75, 2.75, 35.49], [5.08, 3.05, 34.31], [5.72, 1.54, 33.17], [1.8, 3.7, 44.59], [0.73, 2.43, 42.34], [0.12, 4.0, 41.15], [1.77, 3.68, 39.96], [0.7, 2.41, 37.73], [1.77, 3.69, 35.49], [0.11, 4.04, 34.27], [0.73, 2.46, 33.15], [6.32, 15.96, 44.59], [5.24, 14.69, 42.34], [4.63, 0.23, 41.15], [6.28, 15.93, 39.96], [5.22, 14.67, 37.73], [6.3, 15.94, 35.48], [4.66, 0.24, 34.25], [5.27, 14.71, 33.03], [1.35, 0.87, 44.59], [0.27, 15.63, 42.34], [7.34, 1.17, 41.15], [1.32, 0.85, 39.96], [0.25, 15.61, 37.73], [1.34, 0.84, 35.46], [7.38, 1.19, 34.31], [0.27, 15.66, 33.07], [4.06, 1.82, 44.59], [2.98, 0.55, 42.34], [2.37, 2.11, 41.15], [4.02, 1.79, 39.96], [2.96, 0.53, 37.73], [4.02, 1.8, 35.46], [2.38, 2.12, 34.28], [3.03, 0.54, 33.02], [5.86, 13.13, 44.59], [4.79, 11.86, 42.34], [4.18, 13.42, 41.15], [5.83, 13.1, 39.96], [4.77, 11.84, 37.73], [5.84, 13.12, 35.46], [4.18, 13.45, 34.28], [4.76, 11.87, 33.1], [0.9, 14.07, 44.59], [7.5, 12.8, 42.34], [6.89, 14.37, 41.15], [0.86, 14.05, 39.96], [7.48, 12.78, 37.73], [0.88, 14.06, 35.46], [6.91, 14.39, 34.29], [7.48, 12.83, 33.05], [3.61, 15.01, 44.59], [2.53, 13.74, 42.34], [1.92, 15.31, 41.15], [3.57, 14.99, 39.96], [2.51, 13.72, 37.73], [3.59, 15.0, 35.45], [1.95, 15.31, 34.24], [2.55, 13.76, 33.11], [5.41, 10.3, 44.59], [4.34, 9.03, 42.34], [3.73, 10.6, 41.15], [5.38, 10.28, 39.96], [4.32, 9.01, 37.73], [5.39, 10.28, 35.46], [3.74, 10.64, 34.29], [4.33, 9.07, 33.04], [0.44, 11.24, 44.59], [7.05, 9.97, 42.34], [6.44, 11.54, 41.15], [0.41, 11.22, 39.96], [7.03, 9.95, 37.73], [0.42, 11.24, 35.43], [6.44, 11.55, 34.26], [7.07, 9.99, 33.08], [3.15, 12.19, 44.59], [2.08, 10.92, 42.34], [1.47, 12.48, 41.15], [3.12, 12.16, 39.96], [2.06, 10.89, 37.73], [3.11, 12.17, 35.46], [1.46, 12.47, 34.25], [2.08, 10.88, 32.98], [4.96, 7.47, 44.59], [3.89, 6.2, 42.34], [3.28, 7.77, 41.15], [4.93, 7.45, 39.96], [3.87, 6.18, 37.73], [4.96, 7.46, 35.45], [3.32, 7.79, 34.33], [3.88, 6.22, 33.16], [-0.01, 8.41, 44.59], [6.6, 7.15, 42.34], [5.99, 8.71, 41.15], [-0.04, 8.39, 39.96], [6.58, 7.12, 37.73], [-0.04, 8.4, 35.45], [5.98, 8.72, 34.23], [6.6, 7.16, 32.98], [2.7, 9.36, 44.59], [1.63, 8.09, 42.34], [1.02, 9.65, 41.15], [2.67, 9.33, 39.96], [1.61, 8.07, 37.73], [2.68, 9.36, 35.48], [1.01, 9.67, 34.27], [1.67, 8.09, 33.19], [7.22, 5.59, 44.59], [6.15, 4.32, 42.34], [5.54, 5.88, 41.15], [7.19, 5.56, 39.96], [6.12, 4.3, 37.73], [7.2, 5.58, 35.45], [5.56, 5.89, 34.24], [6.13, 4.3, 33.05], [2.25, 6.53, 44.59], [1.18, 5.26, 42.34], [0.57, 6.83, 41.15], [2.22, 6.51, 39.96], [1.16, 5.24, 37.73], [2.23, 6.51, 35.5], [0.58, 6.84, 34.27], [1.19, 5.31, 33.07]], "largest_force_eV_per_A": 0.043}, "notes_on_the_results": {"warnings": ["The joined cell has rearranged, moving an atom of Sb in Sb₂S₃ by 4.7 Å, and another search could end elsewhere.", "The crystals have begun to react or mix, and the values include that. These atoms have lost at least half of their shortest bonds to their own crystal, and are bonded to the other: 3 Sb of Sb₂S₃ (from S to Ti) and 5 S of Sb₂S₃ (from Sb to Ti)."]}, "run_times": ["structure search with the learned potential PET-MAD and D3 (256 atoms): 543 s on 16 vCPUs (AMD EPYC).", "r²SCAN+rVV10 potentials and edges of a bulk crystal in our DFT code (20 atoms): 6 s on 16 vCPUs (AMD EPYC).", "HSE06 band edges of a bulk crystal in our DFT code (20 atoms): 18 s on 16 vCPUs (AMD EPYC).", "r²SCAN+rVV10 relaxation of a slab in our DFT code, 3 runs (120 to 256 atoms): 101 to 2,427 s each on 16 vCPUs (AMD EPYC, Intel Xeon).", "r²SCAN+rVV10 single point of a slab in our DFT code (256 atoms): 223 s on 60 vCPUs (AMD EPYC).", "r²SCAN+rVV10 single point of a slab in our DFT code, 2 runs (120 to 136 atoms): 104 to 116 s each on 16 vCPUs (AMD EPYC, Intel Xeon)."]}